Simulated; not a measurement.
{"material": "P2₁/m V₂O₅(001) on P-3m1 Li₂CeP₂(0001)", "family": "junctions of semiconductors and insulators", "design": {"substrate": "Li2CeP2", "film": "V2O5", "fit": 1}, "method": "One abrupt interface between two stoichiometric slabs in vacuum, at 0 K, with the film strained to the substrate. Indices are on the axes of each space group's standard setting. Each crystal was relaxed beforehand in r²SCAN+rVV10 in VASP. The learned potential PET-MAD ranked its faces and endings, and with D3 chose the arrangement, and but for magnetic metals and some other magnets set the film's thinning and inner displacements and each slab's far face, which DFT holds as they are. r²SCAN+rVV10 in our DFT code (PAW, 480 eV, dipole correction) relaxed up to 6 Å on each side of the interface, and the same atoms of each slab alone, for up to three pairs of endings. The values are those of the pair with the highest work of separation less the cost of its two cuts, which is the potential's less what the bare slabs gain in DFT. Band edges are those of the unstrained bulk crystals in HSE06, plus any spin–orbit shift from r²SCAN in VASP, lined up by the atoms' potentials in each slab's middle, and followed to the interface along any field there.", "check_against_measurements": {"summary": "The valence offsets were compared with published measurements on 103 pairs, whatever face was measured, and the conduction offsets on 40, many of them derived from measured gaps. They were 0.91 and 0.93 eV off (root mean square). Half of the valence offsets were within 0.38 eV, but 19 missed by over 1 eV, and the worst by 3.9 eV. Sorted afterwards, those with a face that is said to be made neutral by a partly filled plane, or with a warning of a field, did no better than predicting no change, and those with a gap of over 6 eV were about 1.2 eV off. The work and the dipole are unchecked. About a fifth of the library was added after this comparison: most of its magnets, ordered alloys and semimetals, every crystal of over 24 atoms, and those with Pr, Nd or a noble gas.", "properties": {"valence offset": {"bar": "missed, with a mean error in a change of 0.92 eV, against a bar of 0.35 and 1.76 for predicting no change", "least_change_taken_as_resolved": "0.95 eV"}, "conduction offset": {"bar": "missed, with a mean error in a change of 0.70 eV, against a bar of 0.35 and 1.42 for predicting no change", "least_change_taken_as_resolved": "0.95 eV"}}}, "warnings": ["Nothing tests how far the two crystals would react in time, or whether this interface could be grown. Other faces, endings or oxygen contents can give very different values."], "caution": "Some of these results are doubtful; see the notes after them.", "substrate": {"formula": "Li2CeP2", "space_group": "P-3m1", "lattice_lengths_A": [4.139, 4.139, 6.629], "face": "(0001)", "cells_in_the_ending": 1, "outer_planes_before_relaxing": "Li, P at 1.0 Å, Ce at 2.5 Å", "on_the_relaxed_bare_face": "each element's outermost atom lies at a depth of 0.0 Å for Li, 0.9 Å for P and 2.4 Å for Ce", "hse06_gap_eV": 1.44, "r2scan_rvv10_gap_without_spin_orbit_coupling_eV": 0.93, "spin_orbit_coupling_included": true, "bare_ionisation_energy_eV": 3.95, "bare_electron_affinity_eV": 2.51}, "film": {"formula": "V2O5", "space_group": "P2_1/m", "lattice_lengths_A": [6.248, 3.549, 6.996], "face": "(001)", "cells_in_the_ending": 1, "outer_planes_before_relaxing": "O, VO at 1.5 Å, O₂ at 2.2 Å, V at 2.8 Å", "on_the_relaxed_bare_face": "each element's outermost atom lies at a depth of 0.0 Å for O and 1.5 Å for V", "note": "The lattice lengths are the unstrained crystal's, and the bare levels the strained film's.", "hse06_gap_eV": 2.83, "r2scan_rvv10_gap_without_spin_orbit_coupling_eV": 1.75, "spin_orbit_coupling_included": false, "bare_ionisation_energy_eV": 9.78, "bare_electron_affinity_eV": 6.94}, "fit": "2 cells of V₂O₅(001) on 3 of Li₂CeP₂(0001), with [1-10] along [1-100], in 44.5 Å² and 144 atoms; the film is strained by +1.0% and −0.6% in the plane and +0.6% along its normal", "values": {"valence_offset_eV": -1.9, "conduction_offset_eV": -0.5, "work_of_separation_J_per_m2": 1.16, "shortest_distance_across_A": 1.62, "interface_dipole_eV": 3.93, "alignment": "staggered (type II), with the lower conduction edge in V₂O₅ and the higher valence edge in Li₂CeP₂"}, "standard_errors": {}, "definitions": {"valence_offset_eV": "The film's valence edge less the substrate's.", "conduction_offset_eV": "The film's conduction edge less the substrate's.", "work_of_separation_J_per_m2": "The energy to part the interface into two relaxed slabs, with the film still strained.", "shortest_distance_across_A": "The shortest distance between an atom of the substrate and one of the film.", "interface_dipole_eV": "How far joining raises the film's levels against the substrate's, from where a common vacuum level puts them."}, "search": ["the learned potential PET-MAD, with D3's dispersion, relaxed 32 placings, and has a work of separation of 1.28 J/m² for this one", "Li₂CeP₂ ends, before relaxing and in one cell of its face, in Li, P at 1.0 Å, Ce at 2.5 Å", "V₂O₅ ends, before relaxing and in one cell of its face, in O, VO at 1.5 Å, O₂ at 2.2 Å, V at 2.8 Å"], "other_endings": [], "bonding": "shortest distance across 1.62 Å (O–P, the film's atom first); contacts within 1.17 times their covalent radii and 0.7 Å of both atoms' shortest: O–P 2.2 per nm² at 1.62 Å, O–Li 11.2 per nm² at 1.89–2.08 Å, V–Li 4.5 per nm² at 2.68–2.70 Å, O–Ce 2.2 per nm² at 2.72 Å", "structure": {"cell_A": [[0.0, 7.169, 0.0], [-6.209, -3.585, 0.0], [0.0, 0.0, 60.48]], "symbols": "Li P Ce P Li Li P Ce P Li Li P Ce P Li Li P Ce P Li Li P Ce P Li Li P Ce P Li Li P Ce P Li Li P Ce P Li Li P Ce P Li Li P Ce P Li Li P Ce P Li Li P Ce P Li O O V O O V O O V O O V O O O O V O O V O O V O O V O O O O V O O V O O V O O V O O O O V O O V O O V O O V O O O O V O O V O O V O O V O O O O V O O V O O V O O V O O", "substrate_atoms": 60, "positions_from_the_learned_potential_A": [[-2.06, 1.2, 7.08], [-4.13, 2.4, 7.94], [-4.13, 0.01, 9.48], [-2.07, 1.2, 11.01], [-4.14, 2.39, 11.96], [-2.07, 1.19, 13.56], [-4.14, 2.39, 14.54], [-4.14, -0.0, 16.08], [-2.07, 1.19, 17.62], [-4.14, 2.39, 18.59], [-2.07, 1.19, 20.19], [-4.14, 2.39, 21.17], [-4.14, -0.0, 22.71], [-2.07, 1.19, 24.25], [-4.14, 2.39, 25.22], [-2.07, 1.19, 26.82], [-4.2, 2.45, 27.77], [-4.16, 0.06, 29.18], [-2.25, 1.23, 30.74], [-4.31, 1.92, 32.1], [-4.13, -2.38, 7.08], [-6.2, -1.19, 7.94], [-6.2, -3.58, 9.48], [-4.14, -2.39, 11.01], [-0.0, 2.39, 11.96], [-4.14, -2.39, 13.56], [-0.0, 2.39, 14.54], [0.0, 0.0, 16.08], [-4.14, -2.39, 17.62], [-0.0, 2.39, 18.59], [-4.14, -2.39, 20.19], [-0.0, 2.39, 21.17], [0.0, 0.0, 22.71], [-4.14, -2.39, 24.25], [-0.0, 2.39, 25.22], [-4.14, -2.39, 26.82], [-6.19, -1.29, 27.77], [-0.05, 7.14, 29.54], [-3.98, -2.28, 30.76], [-0.88, 2.56, 32.46], [-6.2, 1.2, 7.08], [-2.06, -1.19, 7.94], [-2.06, 3.59, 9.48], [-6.21, 1.2, 11.01], [-2.07, 5.97, 11.96], [-6.21, 1.19, 13.56], [-2.07, 5.97, 14.54], [-2.07, 3.58, 16.08], [-6.21, 1.19, 17.62], [-2.07, 5.97, 18.59], [-6.21, 1.19, 20.19], [-2.07, 5.97, 21.17], [-2.07, 3.58, 22.71], [-6.21, 1.19, 24.25], [-2.07, 5.97, 25.22], [-6.21, 1.19, 26.82], [-2.04, 5.99, 27.78], [-2.02, 3.53, 29.19], [-0.05, 4.57, 30.69], [-1.79, -1.01, 32.01], [-2.79, 0.97, 53.4], [-0.84, 4.69, 52.02], [-3.0, 1.31, 51.89], [-1.45, 2.18, 51.29], [-2.08, -0.33, 51.13], [-1.32, 5.51, 50.58], [-5.83, 2.57, 50.14], [-3.34, 1.87, 49.66], [-1.64, 2.5, 49.24], [-0.88, 1.18, 48.68], [-1.51, 5.85, 48.5], [-6.18, 3.12, 47.91], [-2.13, 3.35, 47.81], [-2.8, 1.0, 46.4], [-0.13, 6.98, 46.38], [-0.81, 4.63, 44.96], [-2.98, 1.27, 44.86], [-1.42, 2.11, 44.25], [-2.07, -0.42, 44.16], [-1.28, 5.49, 43.53], [-5.81, 2.55, 43.09], [-3.31, 1.8, 42.65], [-1.63, 2.45, 42.21], [-0.84, 1.19, 41.58], [-1.49, 5.83, 41.49], [-6.14, 3.09, 40.88], [-2.11, 3.32, 40.78], [-2.78, 0.97, 39.36], [-0.12, 6.94, 39.34], [-0.85, 4.65, 38.04], [-2.95, 1.22, 37.83], [-1.44, 2.16, 37.22], [-2.08, -0.36, 37.06], [-1.27, 5.43, 36.65], [-5.9, 2.56, 36.02], [-3.32, 1.83, 35.57], [-1.65, 2.49, 35.21], [-0.83, 1.24, 34.5], [-1.54, 5.91, 33.98], [-6.13, 3.17, 33.88], [-2.12, 3.33, 33.72], [-6.09, 3.53, 32.26], [-5.9, -0.82, 53.4], [-3.94, 2.89, 52.02], [-6.1, -0.48, 51.89], [-4.55, 0.39, 51.29], [-5.19, -2.12, 51.13], [-4.43, 3.72, 50.58], [-2.72, 4.37, 50.14], [-0.24, 3.66, 49.66], [-4.74, 0.71, 49.24], [-3.98, -0.61, 48.68], [-4.62, 4.05, 48.5], [-3.07, 4.92, 47.91], [-5.23, 1.56, 47.81], [-5.9, -0.79, 46.4], [-3.24, 5.18, 46.38], [-3.91, 2.83, 44.96], [-6.09, -0.53, 44.86], [-4.53, 0.32, 44.25], [-5.18, -2.22, 44.16], [-4.39, 3.7, 43.53], [-2.7, 4.35, 43.09], [-0.21, 3.59, 42.65], [-4.73, 0.66, 42.21], [-3.95, -0.6, 41.58], [-4.59, 4.04, 41.49], [-3.04, 4.89, 40.88], [-5.21, 1.53, 40.78], [-5.89, -0.82, 39.36], [-3.22, 5.15, 39.34], [-3.9, 2.86, 37.88], [-6.06, -0.58, 37.84], [-4.56, 0.38, 37.24], [-5.18, -2.14, 37.06], [-4.43, 3.69, 36.51], [-2.7, 4.43, 35.96], [-0.28, 3.72, 35.61], [-4.76, 0.7, 35.24], [-4.03, -0.65, 34.62], [-4.59, 3.98, 34.53], [-3.08, 4.94, 34.04], [-5.19, 1.56, 33.73], [-3.55, 5.09, 32.31]], "relaxed_positions_A": [[-2.06, 1.2, 7.08], [-4.13, 2.4, 7.94], [-4.13, 0.01, 9.48], [-2.07, 1.2, 11.01], [-4.14, 2.39, 11.96], [-2.07, 1.19, 13.56], [-4.14, 2.39, 14.54], [-4.14, 0.0, 16.08], [-2.07, 1.19, 17.62], [-4.14, 2.39, 18.59], [-2.07, 1.19, 20.19], [-4.14, 2.39, 21.17], [-4.14, 0.0, 22.71], [-2.07, 1.19, 24.25], [-4.14, 2.39, 25.22], [-2.07, 1.19, 26.82], [-4.21, 2.46, 27.8], [-4.15, 0.06, 29.2], [-2.25, 1.23, 30.79], [-4.3, 1.91, 32.17], [-4.13, -2.38, 7.08], [-6.2, -1.19, 7.94], [-6.2, -3.58, 9.48], [-4.14, -2.39, 11.01], [0.0, 2.39, 11.96], [-4.14, -2.39, 13.56], [0.0, 2.39, 14.54], [0.0, 0.0, 16.08], [-4.14, -2.39, 17.62], [0.0, 2.39, 18.59], [-4.14, -2.39, 20.19], [0.0, 2.39, 21.17], [0.0, 0.0, 22.71], [-4.14, -2.39, 24.25], [0.0, 2.39, 25.22], [-4.14, -2.39, 26.82], [-6.18, -1.3, 27.79], [-0.05, 7.13, 29.59], [-3.95, -2.29, 30.82], [-0.9, 2.65, 32.48], [-6.2, 1.2, 7.08], [-2.06, -1.19, 7.94], [-2.06, 3.59, 9.48], [-6.21, 1.2, 11.01], [-2.07, 5.97, 11.96], [-6.21, 1.19, 13.56], [-2.07, 5.97, 14.54], [-2.07, 3.58, 16.08], [-6.21, 1.19, 17.62], [-2.07, 5.97, 18.59], [-6.21, 1.19, 20.19], [-2.07, 5.97, 21.17], [-2.07, 3.58, 22.71], [-6.21, 1.19, 24.25], [-2.07, 5.97, 25.22], [-6.21, 1.19, 26.82], [-2.04, 5.98, 27.81], [-2.01, 3.52, 29.21], [-0.05, 4.57, 30.74], [-1.77, -0.98, 32.08], [-2.81, 0.98, 53.46], [-0.86, 4.69, 52.08], [-3.02, 1.32, 51.95], [-1.47, 2.18, 51.35], [-2.1, -0.32, 51.19], [-1.34, 5.52, 50.64], [-5.85, 2.58, 50.2], [-3.36, 1.88, 49.72], [-1.66, 2.51, 49.3], [-0.89, 1.19, 48.74], [-1.53, 5.85, 48.56], [-6.19, 3.13, 47.97], [-2.15, 3.36, 47.87], [-2.82, 1.01, 46.46], [-0.15, 6.98, 46.44], [-0.83, 4.63, 45.02], [-3.0, 1.27, 44.92], [-1.44, 2.12, 44.31], [-2.09, -0.42, 44.22], [-1.3, 5.5, 43.59], [-5.83, 2.56, 43.15], [-3.33, 1.81, 42.71], [-1.65, 2.46, 42.27], [-0.86, 1.2, 41.64], [-1.51, 5.84, 41.55], [-6.16, 3.1, 40.94], [-2.13, 3.33, 40.84], [-2.8, 0.98, 39.42], [-0.13, 6.95, 39.4], [-0.87, 4.68, 38.06], [-2.97, 1.23, 37.89], [-1.45, 2.19, 37.28], [-2.09, -0.33, 37.12], [-1.28, 5.47, 36.67], [-5.89, 2.59, 36.07], [-3.34, 1.87, 35.62], [-1.65, 2.51, 35.28], [-0.85, 1.27, 34.55], [-1.54, 5.93, 34.1], [-6.13, 3.19, 33.93], [-2.15, 3.36, 33.77], [-6.14, 3.52, 32.3], [-5.91, -0.81, 53.46], [-3.96, 2.9, 52.08], [-6.12, -0.48, 51.95], [-4.57, 0.39, 51.35], [-5.2, -2.12, 51.19], [-4.45, 3.73, 50.64], [-2.74, 4.37, 50.2], [-0.26, 3.67, 49.72], [-4.76, 0.72, 49.3], [-4.0, -0.6, 48.74], [-4.64, 4.06, 48.56], [-3.09, 4.92, 47.97], [-5.25, 1.57, 47.87], [-5.92, -0.78, 46.46], [-3.26, 5.19, 46.44], [-3.93, 2.84, 45.02], [-6.1, -0.52, 44.92], [-4.55, 0.33, 44.31], [-5.2, -2.21, 44.22], [-4.41, 3.71, 43.59], [-2.72, 4.35, 43.15], [-0.23, 3.6, 42.71], [-4.75, 0.67, 42.27], [-3.96, -0.59, 41.64], [-4.61, 4.04, 41.55], [-3.06, 4.89, 40.94], [-5.23, 1.53, 40.84], [-5.91, -0.82, 39.42], [-3.24, 5.16, 39.4], [-3.91, 2.88, 37.93], [-6.07, -0.57, 37.9], [-4.58, 0.41, 37.3], [-5.19, -2.11, 37.14], [-4.44, 3.71, 36.57], [-2.71, 4.44, 36.0], [-0.29, 3.74, 35.66], [-4.76, 0.72, 35.3], [-4.03, -0.61, 34.67], [-4.61, 4.01, 34.59], [-3.08, 4.94, 34.08], [-5.21, 1.58, 33.79], [-3.53, 5.11, 32.37]], "largest_force_eV_per_A": 0.031}, "notes_on_the_results": {"warnings": ["The joined cell has next to no gap in r²SCAN, so the offsets depend on how the states there are filled."]}, "run_times": ["structure search with the learned potential PET-MAD and D3 (144 atoms): 301 s on 16 vCPUs (AMD EPYC).", "r²SCAN+rVV10 potentials and edges of a bulk crystal in our DFT code (5 atoms): 5 s on 16 vCPUs (AMD EPYC).", "HSE06 band edges of a bulk crystal in our DFT code (5 atoms): 21 s on 16 vCPUs (Intel Xeon).", "r²SCAN+rVV10 potentials and edges of a bulk crystal in our DFT code (14 atoms): 6 s on 16 vCPUs (AMD EPYC).", "HSE06 band edges of a bulk crystal in our DFT code (14 atoms): 11 s on 16 vCPUs (AMD EPYC).", "r²SCAN+rVV10 relaxation of a slab in our DFT code, 3 runs (60 to 144 atoms): 236 to 5,470 s each on 16 vCPUs (AMD EPYC).", "r²SCAN+rVV10 single point of a slab in our DFT code, 2 runs (60 to 144 atoms): 304 to 1,509 s each on 16 vCPUs (AMD EPYC, Intel Xeon).", "r²SCAN+rVV10 relaxation of a slab in our DFT code (84 atoms): 96 s on 16 vCPUs (AMD EPYC).", "r²SCAN+rVV10 single point of a slab in our DFT code (84 atoms): 63 s on 16 vCPUs (AMD EPYC)."]}